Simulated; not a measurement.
{"formula": "HfNiCuSi2", "space_group": "I-4m2", "property": "plasma frequency and Fermi velocity", "method": {"name": "r²SCAN", "program": "The DFT code and BoltzTraP2 26.3.1", "known_error": "In our tests on 28 metals, its plasma frequencies missed the measured ones by 13% in the median and were mostly too high, most of all in the magnets Fe and FeSn, at 1.7 and 2.6 times the measured."}, "notes": ["BoltzTraP2 interpolated the bands from 264 irreducible k-points. The sums over the Fermi surface are at 300 K, without spin–orbit coupling. The plasma frequency is Drude's, unscreened. All electrons are taken to have one mean free path λ, which isn't calculated. Correlations that make electrons heavier are left out."], "structure": {"cell": {"a": 3.706, "c": 9.927}, "sites": [["Hf", "2a", 0, 0, 0], ["Ni", "2c", 0, 0.5, 0.25], ["Cu", "2d", 0, 0.5, 0.75], ["Si", "4e", 0, 0, 0.3848]], "relaxed_in": "r²SCAN", "starting_structure": "a guess, made by putting other elements into another crystal's structure, and relaxing or resizing it with learned potentials"}, "values": {"plasma_frequency_eV": 4.36, "rms_fermi_velocity_1e5_m_per_s": 6.33, "resistivity_times_mean_free_path_1e-16_ohm_m2": 16.8, "lowest_plasma_frequency_eV": 4.23, "highest_plasma_frequency_eV": 4.42, "resistivity_times_mean_free_path_along_best_axis_1e-16_ohm_m2": 16.6, "resistivity_times_mean_free_path_along_worst_axis_1e-16_ohm_m2": 16.9}, "ground_state": {"method": "r²SCAN", "program": "dft", "energy_above_hull_meV_per_atom": 0, "magnetic_order": "none"}, "notes_on_the_results": {"notes": ["The plasma frequency is 4.42 eV in the ab plane and 4.23 along c, with a root mean square of 4.36. On their own k-mesh, these sums have 0.25 states per eV and atom at the Fermi level.", "The resistivity times λ is 16.9 × 10⁻¹⁶ Ω m² in the ab plane and 16.6 along c, with a harmonic mean of 16.8."]}, "run_times": {"this_property": ["r²SCAN single point with band energies, 3 runs (5 atoms, 800 k-points): from 16 s (bands at 108 k-points) to 27 s (bands at 320 k-points) on 4 vCPUs (AMD EPYC), summing to 66 s.", "BoltzTraP2, band interpolation and Boltzmann transport, 2 runs (5 atoms, 2 bands): 7 s (108 irreducible k-points) and 7 s (264 irreducible k-points) on 4 vCPUs (AMD EPYC).", "Together these used 5.3 vCPU-minutes."]}}